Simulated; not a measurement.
{"title": "Electromigration through the bulk of IrAl: activation energies and diffusion coefficients", "crystal": {"formula": "IrAl", "structure": "CsCl type", "space group": "Pm-3m (221)", "note": "A pair of far-apart vacancies, one of each element, forms for about nothing in this crystal. ", "r²SCAN conventional cell's edges in Å, and its angles": [2.994, 2.994, 2.994, 90.0, 90.0, 90.0]}, "method": "Plane-wave PAW DFT in our DFT code, in a periodic cell of 108 sites, at the perfect crystal's lattice at 0 K, with no spin–orbit coupling or zero-point energy. The learned potential PET-MAD proposed the starting structures, and gives none of the values. Structures and vibrations are r²SCAN's, without spin, with 0.25 eV of Gaussian smearing and k-points about 0.25 Å⁻¹ apart. Energies are single points on an interpolated mesh that is three times as fine, extrapolated from 0.15 eV of smearing to none, each with a search for lower electronic and magnetic states at 0.35 Å⁻¹. PBEsol and RPBE take those structures, scaled to their own volumes of the crystal. The smooth cutoff's middle is 570 eV in r²SCAN and 360 eV in the others. Each energy is corrected to zero pressure, by r²SCAN's stress and bulk modulus. Saddles are from climbing-image elastic bands, and each carrier counts only the lowest routes that were found.", "lab_check": "This method missed its lab check. The main method differed from the measured values of 12 energies of vacancies' formation and migration by 12% on average; 5 elements' activation energies of self-diffusion by 3% on average; 5 elements' diffusion coefficients at high temperatures by a factor of 6.9 on average (all too low); 7 tracers' activation energies in compounds by 27% on average (5 too high); and 4 tracers' diffusion coefficients in compounds by a factor of 110 on average (all too low). Those are in Al, Co, Cu, Mo, MoSi2, Ni2Si, Ni3Al, NiAl, TiAl and W, and we found no firm value for Ru, Rh or Ir. Only the compounds' tracers were outside our limits. Compounds were taken as exactly stoichiometric, though a slight excess of one element can move their energies by more than these misses.", "our_tests": "In r²SCAN, in five or six crystals of high symmetry, cells of over twice the size moved 24 single defects' formation energies by 2% on average (0.13 eV at most), and 10 vacancies' barriers by 2% (0.08 eV). One of those cells' 9 searches for an interstitial missed its lowest form, by 0.2 eV. Denser k-points moved such energies by under 1% on average, and prefactors by up to threefold. A second search, on another potential, repeated 20 of 20 defects' barriers, and VASP's single points differed on 13 by under 1% on average (0.04 eV at most). A search can still miss a lower form or route. ", "about": "A current moves atoms by biasing their diffusion, and this gives that diffusion through the bulk, from the listed carriers alone. Their walks' count of parallel paths can be threefold off. A narrow line's surfaces and boundaries are usually faster. An activation energy is the slope of an Arrhenius plot at 300 °C, and includes the carrier's formation. An element's D is its drift speed under a unit force on its atoms, times kT. It counts only net transport. Cycles that swap like atoms add nothing to it, so a tracer can diffuse many times faster, with a lower activation energy. The faster element's drift first changes the composition, while a void needs whole formula units to leave, whose D is that with the composition kept. The divacancy has one vacancy of each element, and an antisite's vacancy is on the sites that the antisite has joined. Defects are dilute and in equilibrium, which a real film may be far from at 400 °C or less. All methods take their entropies from r²SCAN's classical harmonic vibrations, with any under 1.0 THz raised to that, and with an even thermal expansion to first order. Electrons' and spins' entropies are left out. A compound's formation energies are effective ones: the slope of the Arrhenius plot of a defect's number at 300 °C, at a fixed composition, which is about zero for the defect that holds an excess. An excess of either element is held in solution, though a real crystal may shed it as another phase. The temperatures stand for a working chip, an accelerated test and the hottest step in making its wiring, at zero pressure. The current's force isn't calculated here.", "by composition": {"stoichiometric": {"in any direction": {"each carrier's activation energy at its limiting saddle, eV": {"Al vacancy": {"PBEsol": 2.55}, "Ir vacancy": {"PBEsol": 4.66}, "Al antisite with a vacancy": {"PBEsol": 6.75}, "Ir antisite with a vacancy": {"PBEsol": 4.74}, "divacancy": {"PBEsol": 3.34}, "Al interstitial": {"PBEsol": 8.89}, "Ir interstitial": {"PBEsol": 8.28}}, "Al": {"set mainly, in PBEsol at 300 °C, by the": "Al vacancy", "activation energy, eV": {"PBEsol": 2.55}, "PBEsol prefactor, cm²/s": 0.002, "log10 of D, in cm²/s": {"100 °C": {"PBEsol": -37.3, "spread": 0.0}, "300 °C": {"PBEsol": -25.2, "spread": 0.0}, "400 °C": {"PBEsol": -21.9, "spread": 0.0}}}, "Ir": {"set mainly, in PBEsol at 300 °C, by the": "divacancy", "activation energy, eV": {"PBEsol": 3.34}, "PBEsol prefactor, cm²/s": 0.001, "log10 of D, in cm²/s": {"100 °C": {"PBEsol": -48.0, "spread": 0.0}, "300 °C": {"PBEsol": -32.3, "spread": 0.0}, "400 °C": {"PBEsol": -27.9, "spread": 0.0}}}, "whole formula units": {"set mainly, in PBEsol at 300 °C, by the": "divacancy", "activation energy, eV": {"PBEsol": 3.34}, "PBEsol prefactor, cm²/s": 0.002, "log10 of D, in cm²/s": {"100 °C": {"PBEsol": -47.7, "spread": 0.0}, "300 °C": {"PBEsol": -32.0, "spread": 0.0}, "400 °C": {"PBEsol": -27.6, "spread": 0.0}}}}}, "0.2 at.% more Al": {"in any direction": {"each carrier's activation energy at its limiting saddle, eV": {"Al vacancy": {"PBEsol": 2.66}, "Ir vacancy": {"PBEsol": 4.55}, "Al antisite with a vacancy": {"PBEsol": 6.42}, "Ir antisite with a vacancy": {"PBEsol": 5.07}, "divacancy": {"PBEsol": 3.34}, "Al interstitial": {"PBEsol": 8.78}, "Ir interstitial": {"PBEsol": 8.39}}, "Al": {"set mainly, in PBEsol at 300 °C, by the": "Al vacancy", "activation energy, eV": {"PBEsol": 2.66}, "PBEsol prefactor, cm²/s": 0.002, "log10 of D, in cm²/s": {"100 °C": {"PBEsol": -38.6, "spread": 0.0}, "300 °C": {"PBEsol": -26.1, "spread": 0.0}, "400 °C": {"PBEsol": -22.6, "spread": 0.0}}}, "Ir": {"set mainly, in PBEsol at 300 °C, by the": "divacancy", "activation energy, eV": {"PBEsol": 3.34}, "PBEsol prefactor, cm²/s": 0.001, "log10 of D, in cm²/s": {"100 °C": {"PBEsol": -48.0, "spread": 0.0}, "300 °C": {"PBEsol": -32.3, "spread": 0.0}, "400 °C": {"PBEsol": -27.9, "spread": 0.0}}}, "whole formula units": {"set mainly, in PBEsol at 300 °C, by the": "divacancy", "activation energy, eV": {"PBEsol": 3.34}, "PBEsol prefactor, cm²/s": 0.002, "log10 of D, in cm²/s": {"100 °C": {"PBEsol": -47.7, "spread": 0.0}, "300 °C": {"PBEsol": -32.0, "spread": 0.0}, "400 °C": {"PBEsol": -27.6, "spread": 0.0}}}}}, "0.2 at.% more Ir": {"in any direction": {"each carrier's activation energy at its limiting saddle, eV": {"Al vacancy": {"PBEsol": 2.44}, "Ir vacancy": {"PBEsol": 4.77}, "Al antisite with a vacancy": {"PBEsol": 7.08}, "Ir antisite with a vacancy": {"PBEsol": 4.4}, "divacancy": {"PBEsol": 3.34}, "Al interstitial": {"PBEsol": 9.0}, "Ir interstitial": {"PBEsol": 8.17}}, "Al": {"set mainly, in PBEsol at 300 °C, by the": "Al vacancy", "activation energy, eV": {"PBEsol": 2.44}, "PBEsol prefactor, cm²/s": 0.001, "log10 of D, in cm²/s": {"100 °C": {"PBEsol": -35.9, "spread": 0.0}, "300 °C": {"PBEsol": -24.4, "spread": 0.0}, "400 °C": {"PBEsol": -21.2, "spread": 0.0}}}, "Ir": {"set mainly, in PBEsol at 300 °C, by the": "divacancy", "activation energy, eV": {"PBEsol": 3.34}, "PBEsol prefactor, cm²/s": 0.001, "log10 of D, in cm²/s": {"100 °C": {"PBEsol": -48.0, "spread": 0.0}, "300 °C": {"PBEsol": -32.3, "spread": 0.0}, "400 °C": {"PBEsol": -27.9, "spread": 0.0}}}, "whole formula units": {"set mainly, in PBEsol at 300 °C, by the": "divacancy", "activation energy, eV": {"PBEsol": 3.34}, "PBEsol prefactor, cm²/s": 0.002, "log10 of D, in cm²/s": {"100 °C": {"PBEsol": -47.7, "spread": 0.0}, "300 °C": {"PBEsol": -32.0, "spread": 0.0}, "400 °C": {"PBEsol": -27.6, "spread": 0.0}}}}}}, "for reference, copper, calculated alike": {"set mainly, in r²SCAN at 300 °C, by the": "Cu vacancy", "activation energy, eV": {"r²SCAN": 1.96, "PBEsol": 2.07, "RPBE": 1.68, "spread": "0.39 eV, or 20% of their mean size"}, "r²SCAN prefactor, cm²/s": 0.05, "r²SCAN activation volume, in atoms' volumes": 0.83, "log10 of D, in cm²/s": {"100 °C": {"r²SCAN": -27.8, "PBEsol": -29.3, "RPBE": -24.1, "spread": 5.2}, "300 °C": {"r²SCAN": -18.6, "PBEsol": -19.5, "RPBE": -16.1, "spread": 3.4}, "400 °C": {"r²SCAN": -16.0, "PBEsol": -16.8, "RPBE": -13.9, "spread": 2.9}}}, "doubts": ["Some of these results are doubtful; see the notes after them."], "notes_on_the_results": {"doubts": ["For the Ir antisite with a vacancy: One of its main hops, in some method, has a prefactor that is about a hundredfold or more from our hops' median. We haven't tested whether the harmonic approximation holds there, so what it carries may be far off.", "For the Al interstitial: The potential's search left paths untried or unsettled that might be lower. In crystals of this type an interstitial's barrier can depend strongly on the cell's size and shape.", "For the Ir interstitial: The potential's search left paths untried or unsettled that might be lower. In crystals of this type an interstitial's barrier can depend strongly on the cell's size and shape.", "In r²SCAN and RPBE one defect would take over 5% of the sites (stoichiometric) at some temperature up to 400 °C, so the dilute model gives no values there.", "In r²SCAN and RPBE one defect would take over 5% of the sites (0.2 at.% more Al) at some temperature up to 400 °C, so the dilute model gives no values there.", "In r²SCAN and RPBE one defect would take over 5% of the sites (0.2 at.% more Ir) at some temperature up to 400 °C, so the dilute model gives no values there."]}}